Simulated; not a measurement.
{"series": "added HX (1.5 per nm², or 3 for each (1×1) cell of the unreconstructed face), on bare bixbyite Y₂O₃(111)", "what_changes": "the halogen X", "about": "These values are gathered from the members' own records, and the series may have further members that aren't given here. A pair of members is compared in the methods that have both. The methods disagree on it if two put it in opposite orders, each by more than any stated margin, and it's otherwise too close to tell if one is within that margin. Signs are counted likewise. A percentage is null where the mean size is within the margin. Agreement between methods doesn't show that they're right.", "quantities": [{"quantity": "the mean energy of HX(g) → HX(surface, split or whole), in eV", "methods_and_checks": ["r²SCAN+rVV10, on the lowest structures that a search on learned potentials and DFT's relaxations found. A mean or a change counts from the starting surface. RPBE, rev-vdW-DF2 and HSE06 are single points on the r²SCAN+rVV10 structures and lattice, and of those only rev-vdW-DF2 has dispersion. The cell keeps the untreated lattice, so a modified layer can be strained. Energies have no zero-point, thermal or spin–orbit terms, and none is a barrier. These values haven't been checked against measurements."], "members": [{"member": "F", "note": "The added atoms lie on the surface, and break none of its back bonds. Still whole: 0 of the 3 HF.", "r²SCAN+rVV10": -2.98, "RPBE": -2.41, "rev-vdW-DF2": -2.74, "HSE06": -2.71}, {"member": "Cl", "note": "The added atoms lie on the surface, and break none of its back bonds. Still whole: 0 of the 3 HCl.", "r²SCAN+rVV10": -3.4, "RPBE": -2.61, "rev-vdW-DF2": -3.08, "HSE06": -3.1}, {"member": "Br", "note": "The added atoms lie on the surface, and break none of its back bonds. Still whole: 0 of the 3 HBr.", "r²SCAN+rVV10": -3.53, "RPBE": -2.68, "rev-vdW-DF2": -3.18, "HSE06": -3.22}], "agreement": {"margin": 0.03, "all methods": {"on_each_member's_sign": {"agree": 3, "disagree": 0}, "on_each_pair's_order": {"agree": 3, "disagree": 0}}, "RPBE against r²SCAN+rVV10": {"on_each_member's_sign": {"agree": 3, "disagree": 0}, "on_each_pair's_order": {"agree": 3, "disagree": 0}, "mean_difference": 0.737, "mean_absolute_difference_as_percent_of_the_mean_size": 22.3, "mean_absolute_difference_in_changes_between_members_as_percent_of_their_mean_size": 50.9}, "rev-vdW-DF2 against r²SCAN+rVV10": {"on_each_member's_sign": {"agree": 3, "disagree": 0}, "on_each_pair's_order": {"agree": 3, "disagree": 0}, "mean_difference": 0.303, "mean_absolute_difference_as_percent_of_the_mean_size": 9.2, "mean_absolute_difference_in_changes_between_members_as_percent_of_their_mean_size": 20.0}, "HSE06 against r²SCAN+rVV10": {"on_each_member's_sign": {"agree": 3, "disagree": 0}, "on_each_pair's_order": {"agree": 3, "disagree": 0}, "mean_difference": 0.293, "mean_absolute_difference_as_percent_of_the_mean_size": 8.9, "mean_absolute_difference_in_changes_between_members_as_percent_of_their_mean_size": 7.3}}}, {"quantity": "the rise of the vacuum level over the slab's inside, in eV", "methods_and_checks": ["r²SCAN+rVV10, on the lowest structures that a search on learned potentials and DFT's relaxations found. A mean or a change counts from the starting surface. RPBE, rev-vdW-DF2 and HSE06 are single points on the r²SCAN+rVV10 structures and lattice, and of those only rev-vdW-DF2 has dispersion. The cell keeps the untreated lattice, so a modified layer can be strained. Energies have no zero-point, thermal or spin–orbit terms, and none is a barrier. These values haven't been checked against measurements."], "members": [{"member": "F", "r²SCAN+rVV10": -0.34, "RPBE": -0.3, "rev-vdW-DF2": -0.34, "HSE06": -0.33}, {"member": "Cl", "r²SCAN+rVV10": 0.2, "RPBE": 0.23, "rev-vdW-DF2": 0.16, "HSE06": 0.21}, {"member": "Br", "r²SCAN+rVV10": 0.32, "RPBE": 0.34, "rev-vdW-DF2": 0.27, "HSE06": 0.34}], "agreement": {"margin": 0.03, "all methods": {"on_each_member's_sign": {"agree": 3, "disagree": 0}, "on_each_pair's_order": {"agree": 3, "disagree": 0}}, "RPBE against r²SCAN+rVV10": {"on_each_member's_sign": {"agree": 3, "disagree": 0}, "on_each_pair's_order": {"agree": 3, "disagree": 0}, "mean_difference": 0.03, "mean_absolute_difference_as_percent_of_the_mean_size": 10.5, "mean_absolute_difference_in_changes_between_members_as_percent_of_their_mean_size": 3.0}, "rev-vdW-DF2 against r²SCAN+rVV10": {"on_each_member's_sign": {"agree": 3, "disagree": 0}, "on_each_pair's_order": {"agree": 3, "disagree": 0}, "mean_difference": -0.03, "mean_absolute_difference_as_percent_of_the_mean_size": 10.5, "mean_absolute_difference_in_changes_between_members_as_percent_of_their_mean_size": 7.6}, "HSE06 against r²SCAN+rVV10": {"on_each_member's_sign": {"agree": 3, "disagree": 0}, "on_each_pair's_order": {"agree": 3, "disagree": 0}, "mean_difference": 0.0133, "mean_absolute_difference_as_percent_of_the_mean_size": 4.7, "mean_absolute_difference_in_changes_between_members_as_percent_of_their_mean_size": 1.5}}}, {"quantity": "the energy to take off H₂O(g), in eV", "methods_and_checks": ["r²SCAN+rVV10. Each value is one local removal from the lowest structure that a search found, with ligands from within 5 Å. What stays behind was only relaxed, so a value is an upper bound, and can jump by several eV between members with the atom that was within reach and how well its hole heals. All the methods share those structures, so their agreement doesn't make such a jump a trend in etching. None has been checked against a measurement. RPBE, rev-vdW-DF2 and HSE06 are single points on the r²SCAN+rVV10 structures and lattice, and of those only rev-vdW-DF2 has dispersion. The cell keeps the untreated lattice, so a modified layer can be strained. Energies have no zero-point, thermal or spin–orbit terms, and none is a barrier."], "members": [{"member": "F", "note": "Bonds cut: 3 Y–O and 1 O–H. It had 1 of its 2 ligands, and took 1 from other atoms.", "r²SCAN+rVV10": 3.38, "RPBE": 2.62, "rev-vdW-DF2": 3.11, "HSE06": 3.09}, {"member": "Cl", "note": "Bonds cut: 3 Y–O and 1 O–H. It had 1 of its 2 ligands, and took 1 from other atoms.", "r²SCAN+rVV10": 3.49, "RPBE": 2.69, "rev-vdW-DF2": 3.21, "HSE06": 3.18}, {"member": "Br", "note": "Bonds cut: 3 Y–O and 1 O–H. It had 1 of its 2 ligands, and took 1 from other atoms.", "r²SCAN+rVV10": 3.51, "RPBE": 2.69, "rev-vdW-DF2": 3.22, "HSE06": 3.2}], "agreement": {"margin": 0.03, "all methods": {"on_each_member's_sign": {"agree": 3, "disagree": 0}, "on_each_pair's_order": {"agree": 2, "disagree": 0, "too_close_to_tell": 1}}, "RPBE against r²SCAN+rVV10": {"on_each_member's_sign": {"agree": 3, "disagree": 0}, "on_each_pair's_order": {"agree": 2, "disagree": 0, "too_close_to_tell": 1}, "mean_difference": -0.793, "mean_absolute_difference_as_percent_of_the_mean_size": 22.9, "mean_absolute_difference_in_changes_between_members_as_percent_of_their_mean_size": 46.2}, "rev-vdW-DF2 against r²SCAN+rVV10": {"on_each_member's_sign": {"agree": 3, "disagree": 0}, "on_each_pair's_order": {"agree": 2, "disagree": 0, "too_close_to_tell": 1}, "mean_difference": -0.28, "mean_absolute_difference_as_percent_of_the_mean_size": 8.1, "mean_absolute_difference_in_changes_between_members_as_percent_of_their_mean_size": 15.4}, "HSE06 against r²SCAN+rVV10": {"on_each_member's_sign": {"agree": 3, "disagree": 0}, "on_each_pair's_order": {"agree": 2, "disagree": 0, "too_close_to_tell": 1}, "mean_difference": -0.303, "mean_absolute_difference_as_percent_of_the_mean_size": 8.8, "mean_absolute_difference_in_changes_between_members_as_percent_of_their_mean_size": 15.4}}}]}